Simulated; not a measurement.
{"property": "local vibrational modes of a defect", "host": "wurtzite GaN", "formula": "GaN", "defect": "P on a site of N paired with an interstitial Ga", "symbol": "P_N–Ga_i", "charge": "+1", "space_group_of_the_host": "P6_3mc", "series": ["Local modes of P on a site of N paired with another defect, in wurtzite GaN", "Local modes of P_N–Ga_i in wurtzite GaN, by charge", "Local modes of P_N–Ga_i(+1) across hosts"], "method": "Every value is calculated by DFT, and not measured, in the plane-wave PAW program VASP 6.6.1, and is in the meta-GGA r²SCAN unless it's under another method's name. The cell has 72 sites, on the lattice of r²SCAN in our DFT code, with one mean-value k-point, a cutoff of 500 eV and the PAW files Ga_d_GW, N_GW_new and P_GW. Its charge has a uniform background, and its forces no correction for that. Each run began with a rough one in PBEsol, from neutral atoms, whose mismatch in charge can set off a BRMIX warning there. The form and spin that it starts from were the lowest at this charge in HSE06, in a search of many sites, shapes and spins in our DFT code, on an earlier build, in which this charge is stable for some Fermi levels. That leaves out states whose carrier spreads into the host's bands. Such a search misses a lower form in about 4% of cases. r²SCAN relaxed that start, and moved the light atom (P#1) by ±0.02 Å along three axes. The other force constants began as the perfect supercell's in r²SCAN, with guessed springs for new bonds. Those that a local mode needs were then calculated, by further moves along it, until at least 95% of it lay along calculated moves. That analysis is by our own code. To compare methods, the screened hybrid HSE06 and the GGAs PBEsol and RPBE were each set to relax the defect in that cell, and to move it there along the highest of those modes, up to three (only the highest of a degenerate set), allowing for a small change in their shape. All keep that one lattice. Each method's own would change its values. There is no dispersion term, spin–orbit coupling, temperature or zero-point expansion of the lattice.", "lab_check": "For modes of heavier atoms, r²SCAN passed a check against 45 measured lines in semiconductors, with none in an oxide. It found no mode for one. Its harmonic values of the rest were 2.0% off on average and 9% at worst, and its changes between defects in one host were 8% off, with the right sign in 269 of the 270 that were over 3%. HSE06 was about 2% off, and PBEsol and RPBE 3 to 4% too low. Over both H and heavier atoms, 45 isotope shifts were 4.6% off. Most of the measured lines were read in abstracts, reviews and tables, and no mode in a gap of the host's bands was among them.", "known_error": "In 95 defects in oxides, nitrides and other crystals with wide gaps, a cell of about twice this size changed local modes by 0.5% on average and 2.6% at most, but for one that relaxed otherwise. A 2×2×2 k-mesh changed those of about 120 defects by 0.2% on average and 3% at most. Harder PAW files at 950 eV changed 115 defects' modes by 0.5% on average and 7% at most. Moving every atom changed three defects' by at most 0.2%. A mode near a band's edge can count as local in one cell and not in another, and one can be missed if it's weakly localised, above all in a gap, or if it lies mostly on a displaced neighbour. Under 1,000 cm⁻¹ HSE06's values, which come from its forces, are now and then rough. ", "definitions": "A local mode here lies outside the perfect crystal's phonon bands (over 1% above their top, or in a gap and 2.5% clear of them), and has at least 30% of its kinetic energy on the light atoms and their neighbours. The defect's other atoms may have modes of their own, which are given apart, and only where they were calculated and lie over 2% above the bands. The point group is that of the atoms within about 3 Å of the defect, to 0.05 Å. Modes that it makes degenerate are given as one, at their mean, since the cell's shape and its k-points can split them, and can lower the point group too. Wavenumbers are harmonic unless they're called anharmonic, and are for each element's commonest isotope. Whether a mode shows in infrared absorption or Raman scattering isn't calculated. A light atom's force constants and own wavenumbers are with every other atom held, along its three principal axes, and aren't lines of a spectrum. Its quartiles are those of the wavenumbers among which its kinetic energy along that axis is shared once all atoms move. Inside the host's bands these are rough, since they rest mostly on the perfect crystal's force constants, and are no sharp lines. A small v is a vacancy.", "structure_in_r²SCAN": {"shape": "One Ga lies between the sites, with 2 N at 1.90 to 2.22 Å, 4 Ga at 2.25 to 2.64 Å and 1 P at 2.32 Å. One P lies on a 4-fold site of N, with 5 Ga at 2.23 to 2.32 Å. Those two atoms are 2.32 Å apart. Of the host's other atoms, these have drawn together: N–Ga from 3.23 to 2.31 Å. Of the host's other atoms, these have drawn apart: Ga–N from 1.95 to 3.34 Å.", "point_group": "C1", "atoms_Å": {"P#1": "0.000 0.000 0.000", "Ga#2": "1.831 1.007 0.793", "Ga#3": "0.003 -2.115 0.781", "Ga#4": "0.010 -0.025 -2.279", "Ga#5": "-1.706 1.135 1.037", "Ga#6": "-2.138 -0.706 -0.566", "N#7": "-3.232 -0.098 0.868", "N#8": "-1.706 -2.794 0.042", "Ga#9": "-3.160 -0.108 -2.475"}, "largest_force_left_eV/Å": 0.008}, "electrons_in_r²SCAN": {"net_spin_μB": 0, "least_gap_within_one_spin_at_the_k_point_eV": 2.12, "energies_of_other_net_spins_above_it_unrelaxed_eV": {"2 μB": 1.96}}, "top_of_the_host's_phonon_bands_in_r²SCAN": "742 cm⁻¹, from the force constants of a perfect cell of 156 sites. Those lack the long-range field of the longest longitudinal optical waves, which may lie higher, or in a gap. Without that field a gap among the optical bands can also close, and a mode in it then isn't listed.", "local_modes": [{"r²SCAN_wavenumber_cm⁻¹": 482, "degeneracy": 1, "lies": "in the gap between the host's phonon bands, from 342 to 538 cm⁻¹", "shares_of_its_kinetic_energy": {"P#1": 0.68, "N#8": 0.08, "Ga#2": 0.07, "Ga#6": 0.05}, "moves_for_a_longest_of_1": {"P#1": "-0.85 -0.45 -0.28", "Ga#2": "0.18 0.10 0.07", "Ga#3": "0.03 0.10 -0.01", "Ga#4": "0.00 0.01 0.06", "Ga#5": "0.06 -0.02 -0.02", "Ga#6": "0.14 0.06 0.08", "N#7": "-0.11 -0.04 -0.15", "N#8": "-0.05 -0.51 0.04", "Ga#9": "-0.02 0.03 -0.04"}, "changes_of_bonds_with_those_moves": {"P#1–Ga#2": 1.22, "P#1–Ga#3": -0.43, "P#1–Ga#4": -0.35, "P#1–Ga#5": -0.34, "P#1–Ga#6": -1.15}, "direction_of_P#1's_move": "74° from the c axis", "by_method_cm⁻¹": {"r²SCAN": 482, "HSE06": 478, "PBEsol": 470, "RPBE": 480}, "methods'_range_as_%_of_their_mean": 2.6}, {"r²SCAN_wavenumber_cm⁻¹": 422, "degeneracy": 1, "lies": "in the gap between the host's phonon bands, from 342 to 538 cm⁻¹", "shares_of_its_kinetic_energy": {"P#1": 0.74, "Ga#4": 0.1, "Ga#3": 0.09}, "moves_for_a_longest_of_1": {"P#1": "-0.07 -0.38 0.92", "Ga#3": "-0.01 0.21 -0.12", "Ga#4": "0.01 0.01 -0.25", "Ga#5": "0.05 -0.02 -0.09", "N#7": "-0.01 -0.02 0.08"}, "changes_of_bonds_with_those_moves": {"P#1–Ga#2": -0.14, "P#1–Ga#3": -0.91, "P#1–Ga#4": 1.17, "P#1–Ga#5": -0.36}, "direction_of_P#1's_move": "23° from the c axis", "by_method_cm⁻¹": {"r²SCAN": 422, "HSE06": 420, "PBEsol": 410, "RPBE": 417}, "methods'_range_as_%_of_their_mean": 3.0}, {"r²SCAN_wavenumber_cm⁻¹": 408, "degeneracy": 1, "lies": "in the gap between the host's phonon bands, from 342 to 538 cm⁻¹", "shares_of_its_kinetic_energy": {"P#1": 0.72, "Ga#5": 0.12, "Ga#3": 0.09}, "moves_for_a_longest_of_1": {"P#1": "0.54 -0.79 -0.29", "Ga#3": "-0.03 0.23 -0.06", "Ga#4": "-0.02 0.03 0.09", "Ga#5": "-0.18 0.16 0.15", "Ga#6": "-0.06 -0.05 -0.03", "N#7": "0.05 0.09 -0.10", "N#8": "-0.06 -0.01 0.01"}, "changes_of_bonds_with_those_moves": {"P#1–Ga#3": -0.88, "P#1–Ga#4": -0.39, "P#1–Ga#5": 1.2, "P#1–Ga#6": 0.26}, "direction_of_P#1's_move": "73° from the c axis", "by_method_cm⁻¹": {"r²SCAN": 408, "HSE06": 405, "PBEsol": 396, "RPBE": 404}, "methods'_range_as_%_of_their_mean": 2.9}, {"r²SCAN_wavenumber_cm⁻¹": 362, "degeneracy": 1, "lies": "in the gap between the host's phonon bands, from 342 to 538 cm⁻¹", "motion": "It's mostly a motion of other atoms, with under a tenth of its kinetic energy on P#1.", "shares_of_its_kinetic_energy": {"Ga#9": 0.26, "Ga#6": 0.23, "N#7": 0.05}, "moves_for_a_longest_of_1": {"P#1": "-0.32 -0.05 0.24", "Ga#2": "0.20 -0.03 0.19", "Ga#3": "0.24 -0.08 -0.03", "Ga#4": "-0.19 -0.12 -0.13", "Ga#5": "0.10 0.12 0.14", "Ga#6": "-0.38 0.22 -0.84", "N#7": "-0.01 0.03 -0.99", "N#8": "-0.11 0.19 0.02", "Ga#9": "0.56 -0.37 0.74"}, "changes_of_bonds_with_those_moves": {"P#1–Ga#2": 0.41, "P#1–Ga#4": 0.38, "P#1–Ga#5": -0.27, "P#1–Ga#6": 0.24}}], "modes_above_the_bands_on_the_defect's_other_atoms": [{"r²SCAN_wavenumber_cm⁻¹": 798, "atom_with_the_largest_share": "N (72%), 3.3 Å from the nearest light atom, with Ga at 1.90 Å, Ga at 1.90 Å, Ga at 1.97 Å, Ga at 2.01 Å and Ga at 2.31 Å"}], "light_atoms_in_r²SCAN": [{"atom": "P#1", "neighbours_Å": {"Ga#2": 2.235, "Ga#3": 2.255, "Ga#4": 2.279, "Ga#5": 2.296, "Ga#6": 2.322}, "principal_axes": [{"axis": "-0.84 -0.47 -0.27", "force_constant_eV/Å²": 24.3, "own_wavenumber_cm⁻¹": 462, "quartiles_cm⁻¹": [480, 480, 480]}, {"axis": "-0.18 -0.23 0.96", "force_constant_eV/Å²": 17.3, "own_wavenumber_cm⁻¹": 390, "quartiles_cm⁻¹": [410, 420, 420]}, {"axis": "-0.51 0.85 0.11", "force_constant_eV/Å²": 15.9, "own_wavenumber_cm⁻¹": 374, "quartiles_cm⁻¹": [340, 410, 410]}]}], "bonds_by_method_Å": {"mean from P#1 to Ga#2, Ga#3, Ga#4, Ga#5 and Ga#6": {"r²SCAN": 2.277, "HSE06": 2.283, "PBEsol": 2.281, "RPBE": 2.281}}, "host_crystal": {"primitive_cell_Å": ["3.1839 0.0000 0.0000", "-1.5920 2.7574 0.0000", "0.0000 0.0000 5.1846"], "supercell_matrices": {"72 sites": [[-2, 1, 1], [2, -1, 1], [3, 3, 1]]}}, "run_times": ["r²SCAN relaxation, force constants and local modes, in VASP, in the small cell (73 atoms): 5,180 s on 16 vCPUs (AMD EPYC).", "HSE06 relaxation and displacements, in VASP, in the small cell (73 atoms): 2,729 s on 32 vCPUs (AMD EPYC).", "PBEsol relaxation and displacements, in VASP, in the small cell (73 atoms): 616 s on 16 vCPUs (AMD EPYC).", "RPBE relaxation and displacements, in VASP, in the small cell (73 atoms): 981 s on 16 vCPUs (AMD EPYC).", "r²SCAN single point at another spin, in VASP, in the small cell (73 atoms): 210 s on 16 vCPUs (Intel Xeon)."]}